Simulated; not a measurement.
{"subject": "a clean grain boundary", "material": "NiAl (CsCl type)", "boundary": "Σ77 (645)[11-2] symmetric tilt boundary", "method": "Plane-wave PAW DFT in our DFT code, at 0 K, without vibrations or spin–orbit coupling. The cell is a periodic bicrystal of 144 atoms, with two equivalent boundaries about 12 Å apart. r²SCAN relaxed its atoms (to 0.01 eV/Å, from a shaken start in place of the program's test for saddles) and its third vector, with the other two held at r²SCAN's bulk lattice. The boundary's energy is the bicrystal's excess over the perfect crystal, on the same k-points in the plane. The work of separation is the energy to part one boundary into two faces in the same repeat, so it has no plastic work and no larger reconstruction. The faces are as the cut leaves them, and may keep part of the boundary. They may also be rough, or rebuild within that repeat as they relax. r²SCAN relaxed the faces on a coarser mesh, and their energy is on the bicrystal's. The values in PBEsol and RPBE are single points on r²SCAN's structures, scaled evenly to each method's own bulk volume. The bicrystal's mesh has 44 k-points, a Gaussian smearing of 0.15 eV is extrapolated to none, and the smooth cutoff's middle is 480 eV in r²SCAN, 450 eV in PBEsol and 450 eV in RPBE. The search for lower electronic states was on for these energies.", "search": "Potentials only proposed the structures. 6,541 trials, many with annealing, varied the grains' slide and the boundary's number of atoms, in one coincidence cell alone, at the crystal's own composition. Most ran on the learned potential NEP89, and the learned potential PET-MAD ranked the best. The first two searches, which were independent, did not end on the same energy. r²SCAN relaxed 3 candidates, and this is the lowest that ended soundly, or the simplest within 0.003 J/m² plus 0.7% of it. The cut is the weaker in r²SCAN of the two weakest that the potential found in 382 trials. It tried flat and wavy cuts, and others from annealing which side each atom goes to, on a fitted count of broken bonds.", "lab_check": "Our energies of conducting compounds' boundaries have no lab check, as we found no usable measurement.", "our_tests": "These are of samples from all our crystals. Of 62 boundaries searched again, about three times as long and from other seeds, 4 fell by 3 to 5% in energy and no other by over 1%. In 30, grains 1.7 times as thick changed the energy by 1.3% on average (at most 6.5%), and the excess volume by 0.03 Å (10% of its mean). Relaxing 13 again, with no symmetry and the program's own tolerances and test for saddles, left 12 within 0.5%, while one grain of the other transformed. On six, VASP's r²SCAN was within 3% of our DFT code's in the work of separation, and in the energy within 4%, or 0.003 J/m² for a twin of 0.02.", "doubts": ["Its work of separation is an upper bound, as a larger repeat or a further search may find a weaker cut.", "Some of these results are doubtful; see the notes after them."], "geometry": {"relation": "The upper grain is the lower one turned by 180° about the boundary's normal.", "disorientation_deg": 55.1, "lower_grain's_directions": {"x": "[11-2]", "y": "[-13 17 2]"}, "r²SCAN_lattice_constants_A": [2.864, 2.864, 2.864], "in_series": ["symmetric tilt about [11-2], at 161.4° (the tilt angle, which is 0° on (1-10))"]}, "boundary_energy_J_m2": {"r²SCAN": 1.126, "PBEsol": 1.034, "RPBE": 0.927}, "work_of_separation_J_m2": {"r²SCAN": 3.37, "PBEsol": 3.55, "RPBE": 2.74}, "agreement": "The methods agree on the sign of the boundary's energy, and span 18% of r²SCAN's value. The methods agree on the sign of the work of separation, and span 24% of r²SCAN's value.", "r²SCAN_plain_faces": {"about": "r²SCAN relaxed the perfect crystal's slab, 14 Å thick or more and in its smallest repeat, at the flat cut on this plane that the potential found weakest. Where the grains' planes differ, it's the mean of their two slabs. The work to those faces is the work of that cleaving less the boundary's energy.", "work_of_cleaving_the_perfect_crystal_J_m2": 4.42, "work_of_separation_to_those_faces_J_m2": 3.3}, "r²SCAN_form": {"about": "A bond joins unlike atoms within 3.1 Å, so any between like atoms go uncounted. An atom is disturbed if its nearest shells, of twelve or more atoms, lie, as a root mean square, over a tenth of the shortest bond from their places in either grain. A hole's radius is the distance from its middle to the nearest nucleus. Counts are for one boundary.", "excess_volume_A3_per_A2": 0.34, "repeat_in_coincidence_cells": 1, "repeat's_area_A2": 72.0, "the_boundary's_plane_is": "no mirror or glide plane", "disturbed_atoms_per_nm2": 50.0, "net_bonds_missing_per_nm2": 16.7, "bonds_cut_in_separation_per_nm2": 29.2, "shortest_distances_A": {"bicrystal": {"Al–Al": 2.69, "Al–Ni": 2.27, "Ni–Ni": 2.34}, "bulk": {"Al–Al": 2.86, "Al–Ni": 2.48, "Ni–Ni": 2.86}}, "roomiest_hole's_radius_A": {"bicrystal": 2.07, "bulk": 1.6}}, "r²SCAN_sites": {"about": "The 12 most disturbed of the boundary's unlike sites, and then the bulk's.", "columns": ["element", "height_over_the_boundary_A", "in_each_repeat", "bonds", "shortest_bond_A", "mean_bond_A", "voronoi_volume_A3", "bader_charge_e"], "rows": [["Ni", -0.7, 1, 9, 2.4, 2.62, 13.3, -2.31], ["Ni", 0.16, 1, 6, 2.27, 2.45, 11.4, -1.88], ["Al", -1.13, 1, 8, 2.37, 2.53, 12.7, 1.83], ["Al", -1.03, 1, 7, 2.36, 2.51, 12.4, 1.71], ["Al", 1.28, 1, 8, 2.47, 2.56, 13.3, 1.75], ["Ni", 0.18, 1, 7, 2.39, 2.54, 12.0, -1.64], ["Al", 1.5, 1, 8, 2.45, 2.6, 13.8, 1.76], ["Al", -1.34, 1, 9, 2.42, 2.61, 13.3, 1.78], ["Ni", 0.09, 1, 7, 2.32, 2.5, 11.6, -1.76], ["Ni", -1.12, 1, 6, 2.29, 2.37, 11.0, -2.14], ["Ni", 2.47, 1, 7, 2.31, 2.46, 11.3, -2.09], ["Al", -0.58, 1, 6, 2.39, 2.44, 13.2, 1.78], ["Ni", "bulk", null, 8, 2.48, 2.48, 11.7, -1.94], ["Al", "bulk", null, 8, 2.48, 2.48, 11.7, 1.94]]}, "r²SCAN_other_forms": [{"repeat_in_coincidence_cells": 1, "boundary_energy_J_m2": 1.142, "excess_volume_A3_per_A2": 0.35}, {"repeat_in_coincidence_cells": 1, "boundary_energy_J_m2": 1.161, "excess_volume_A3_per_A2": 0.32}], "r²SCAN_structure": {"about": "The relaxed bicrystal, in Cartesian Å. One boundary lies at z = 12.08, and the other at about 0.", "cell": [[7.015, 0.0, 0.0], [1.169, 10.259, 0.0], [0.0, 0.0, 24.168]], "atoms": ["Ni 5.28 0.02 0.09", "Ni 2.90 8.38 0.09", "Ni 4.15 6.22 0.16", "Ni 0.55 4.23 0.18", "Al 4.13 2.15 0.37", "Al 0.63 0.25 0.56", "Al 5.18 8.41 1.16", "Al 1.85 6.31 1.28", "Ni 6.38 2.27 1.33", "Ni 2.88 0.35 1.44", "Al 5.27 4.50 1.50", "Ni 7.64 8.53 1.65", "Al 1.75 2.61 1.80", "Al 5.25 0.40 2.38", "Ni 4.08 6.64 2.47", "Al 2.88 8.73 2.58", "Ni 0.55 4.58 2.63", "Ni 4.08 2.58 2.79", "Al 6.46 6.72 2.94", "Ni 0.60 0.63 3.07", "Al 2.92 4.70 3.30", "Ni 5.23 8.82 3.54", "Al 6.41 2.72 3.66", "Ni 1.75 6.86 3.75", "Al 2.90 0.72 3.88", "Ni 5.27 4.87 4.07", "Al 7.60 8.97 4.23", "Ni 1.76 2.84 4.39", "Ni 5.22 0.82 4.75", "Al 4.08 7.00 4.75", "Al 0.60 5.00 4.98", "Ni 2.88 9.14 5.03", "Al 4.09 2.99 5.22", "Ni 6.46 7.13 5.44", "Al 0.54 0.98 5.57", "Ni 2.95 5.10 5.80", "Al 5.24 9.24 5.95", "Ni 6.41 3.10 6.06", "Al 1.77 7.25 6.25", "Ni 2.89 1.14 6.30", "Al 5.29 5.25 6.55", "Ni 7.56 9.37 6.76", "Al 1.71 3.24 6.87", "Al 5.23 1.24 7.19", "Ni 4.13 7.36 7.19", "Ni 7.61 5.40 7.46", "Al 2.91 9.51 7.46", "Ni 4.07 3.39 7.63", "Al 6.47 7.51 7.93", "Ni 0.50 1.35 8.07", "Al 2.90 5.50 8.25", "Ni 5.25 9.64 8.40", "Al 6.40 3.50 8.48", "Al 2.89 1.51 8.68", "Ni 1.86 7.65 8.69", "Ni 5.24 5.62 8.99", "Al 7.52 9.72 9.29", "Ni 1.64 3.61 9.33", "Ni 5.22 1.66 9.59", "Al 4.22 7.80 9.65", "Ni 2.93 9.94 9.78", "Al 7.57 5.84 9.89", "Al 4.06 3.76 10.00", "Al 0.43 1.64 10.75", "Ni 2.94 5.94 10.78", "Ni 6.39 3.88 10.89", "Al 5.20 10.21 10.96", "Ni 2.82 1.98 10.96", "Al 1.74 8.09 11.05", "Ni 6.32 8.12 11.38", "Al 5.30 5.92 11.50", "Al 1.67 3.93 11.82", "Ni 2.91 10.24 12.17", "Ni 5.28 1.88 12.18", "Ni 4.03 4.04 12.25", "Ni 7.63 6.03 12.26", "Al 4.05 8.11 12.46", "Al 7.56 10.01 12.65", "Al 3.00 1.85 13.24", "Al 6.33 3.95 13.36", "Ni 1.80 7.99 13.41", "Ni 5.30 9.91 13.52", "Al 2.91 5.76 13.58", "Ni 0.55 1.73 13.73", "Al 6.43 7.65 13.88", "Al 2.93 9.86 14.46", "Ni 4.11 3.62 14.55", "Al 5.31 1.53 14.66", "Ni 7.63 5.68 14.72", "Ni 4.10 7.68 14.88", "Al 1.72 3.53 15.02", "Ni 7.58 9.63 15.15", "Al 5.26 5.56 15.38", "Ni 2.95 1.44 15.62", "Al 1.77 7.54 15.74", "Ni 6.43 3.40 15.84", "Al 5.29 9.54 15.97", "Ni 2.92 5.39 16.15", "Al 0.59 1.28 16.32", "Ni 6.43 7.42 16.48", "Ni 2.97 9.44 16.83", "Al 4.10 3.26 16.84", "Al 7.59 5.26 17.07", "Ni 5.31 1.11 17.12", "Al 4.10 7.27 17.30", "Ni 1.73 3.13 17.52", "Al 7.64 9.28 17.65", "Ni 5.24 5.16 17.88", "Al 2.95 1.02 18.03", "Ni 1.77 7.16 18.15", "Al 6.42 3.01 18.33", "Ni 5.30 9.12 18.38", "Al 2.90 5.01 18.64", "Ni 0.63 0.89 18.85", "Al 6.47 7.02 18.95", "Al 2.96 9.02 19.27", "Ni 4.05 2.90 19.28", "Ni 0.57 4.86 19.54", "Al 5.27 0.75 19.55", "Ni 4.11 6.87 19.71", "Al 1.72 2.74 20.02", "Ni 7.68 8.91 20.16", "Al 5.28 4.76 20.34", "Ni 2.93 0.62 20.48", "Al 1.78 6.76 20.57", "Al 5.29 8.75 20.77", "Ni 6.32 2.61 20.78", "Ni 2.94 4.64 21.07", "Al 0.66 0.54 21.38", "Ni 6.54 6.65 21.42", "Ni 2.96 8.60 21.67", "Al 3.96 2.46 21.74", "Ni 5.26 0.32 21.86", "Al 0.61 4.42 21.97", "Al 4.12 6.50 22.08", "Al 7.76 8.62 22.83", "Ni 5.25 4.32 22.86", "Ni 1.80 6.38 22.98", "Al 2.98 0.05 23.04", "Ni 5.37 8.28 23.04", "Al 6.45 2.17 23.14", "Ni 1.87 2.13 23.47", "Al 2.88 4.34 23.59", "Al 6.51 6.33 23.90"]}, "notes_on_the_results": {"doubts": ["Few or none of the search's random starts led straight to this form, so a lower one may well exist.", "The grains are distorted even in their middles (an atom's neighbours lie up to 0.13 Å from their places), so the two boundaries interact. ", "Its other forms may differ from it only in their grains' thickness."]}, "run_times": ["search for the boundary's low forms, on the learned potential NEP89 (in LAMMPS) and the learned potential PET-MAD, 4 runs: 1,454 to 1,958 s each on 16 vCPUs (AMD EPYC, Intel Xeon).", "r²SCAN relaxation of the bulk, in our DFT code (2 atoms): 13 s on 16 vCPUs (AMD EPYC).", "r²SCAN relaxation of one form of the boundary, with single points of it and of the perfect crystal, in our DFT code, 3 runs (144 to 152 atoms): 186 to 236 s each on 32 vCPUs (AMD EPYC).", "r²SCAN single points of the bicrystal and the perfect crystal, in our DFT code, 3 runs (144 to 152 atoms): 933 to 2,329 s each on 32 vCPUs (AMD EPYC, Intel Xeon).", "search for the weakest cut, on the learned potential PET-MAD (144 atoms): 116 s on 16 vCPUs (AMD EPYC).", "r²SCAN relaxation and single point of the cleaved cell, in our DFT code, 2 runs (144 atoms): 3,021 to 5,187 s each on 32 vCPUs (Intel Xeon).", "search for the weakest cut, by annealing on broken bonds and then on the learned potential PET-MAD (144 atoms): 153 s on 16 vCPUs (Intel Xeon).", "r²SCAN relaxation and single point of the cleaved cell, in our DFT code, 2 runs (144 atoms): 61 to 69 s each on one H100.", "PBEsol relaxation of the bulk, in our DFT code (2 atoms): 12 s on 16 vCPUs (AMD EPYC).", "PBEsol single points of the bicrystal and the perfect crystal, in our DFT code (144 atoms): 231 s on 32 vCPUs (AMD EPYC).", "PBEsol single point of the cleaved cell, in our DFT code (144 atoms): 30 s on one H100.", "RPBE relaxation of the bulk, in our DFT code (2 atoms): 17 s on 16 vCPUs (AMD EPYC).", "RPBE single points of the bicrystal and the perfect crystal, in our DFT code (144 atoms): 2,568 s on 32 vCPUs (Intel Xeon).", "RPBE single point of the cleaved cell, in our DFT code (144 atoms): 28 s on one H100.", "search for the perfect crystal's weakest flat cut, on the learned potential PET-MAD (86 atoms): 29 s on 8 vCPUs (AMD EPYC).", "r²SCAN relaxation and single point of the cleaved cell, in our DFT code (86 atoms): 534 s on 16 vCPUs (AMD EPYC)."]}